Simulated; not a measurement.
{"title": "Ordered monolayers of R–PO(OH)₂ (R = 1H,1H,2H,2H-perfluorodecyl) on bare tetragonal SrTiO₃(001), TiO₂-ended", "method": "Plane-wave PAW DFT in VASP 6.6.1, at 0 K with no vibrations. rev-vdW-DF2 relaxed the structures, and r²SCAN+rVV10, optB88-vdW and BEEF-vdW are single points on those. The three vdW-DFs use VASP's recommended PAW datasets at 500 eV, and r²SCAN+rVV10 harder ones at 600 eV. The single points have real-space projectors, a dipole correction and on a metal a finer mesh of k-points than the relaxations. Smearing is Gaussian, of 0.15 eV on a metal and otherwise 0.03, and energies are extrapolated to none. At each density, rigid molecules with extended chains were packed from random starts, the learned potential PET-MAD-S with D3 relaxed and varied the best of those, and DFT relaxed the lowest few. The free molecule is the lowest of up to four conformers, with its chain extended. A second search on the potential began from the lowest arrangements of the heads and their protons that it had found with ethyl tails.", "known_errors": "This kind of calculation missed our marks against measured monolayers, each of which was compared at its measured density, or else at the one with the lowest energy per molecule. For 33 layers the change of work function was off by 0.5 to 0.6 eV (69 to 87%, by the functional), mostly too negative, which is about as poor as guessing one value. Only 8 of those were measured from a clean face, and there rev-vdW-DF2 was off by 0.4 eV (56%). The tilts of 22 were off by 23° (109%), mostly too large. The thicknesses of 13 were off by 18%, and the densities of 18 by 19%, both mostly too small. The energies are unchecked. A second, harder search of 55 random layers found a packing over 0.1 eV lower for 3 of them, by up to 0.3 eV (16%). It moved their changes of work function, which depend strongly on the packing, by about 0.14 eV (12%) on average, and by up to 1.6 eV. Finer k-points moved 16 layers' energies by at most 0.02 eV (0.3% on average). The layer is a perfect crystal with at most three molecules in its cell, on a flat face. So small a cell can space the heads unevenly, which overstates a layer's crowding. A real layer has disordered chains, domains and pinholes, and may rebuild the face, as thiolates do on Cu, Ag and Au by binding adatoms. The search started from the stated form of the head, with acidic protons free to move, so another form may be lower. No barrier to forming the layer, or to its falling apart, was calculated. The energies leave out the entropy that a gas loses on binding, and any solvent, so they don't by themselves say which density forms. ", "face": {"name": "bare tetragonal SrTiO₃(001), TiO₂-ended", "made": "The slab was cut from the bulk crystal, with 5 planes, of which the lowest 2 are held. Its back is bare and relaxed. It keeps the lattice constants of r²SCAN+rVV10, and was relaxed again in each layer's own cell.", "caveat": "This slab is the plain cut of the crystal's low-temperature form, and leaves out any reconstruction of the real face."}, "molecule": {"formula": "C₁₀H₆F₁₇O₃P", "smiles": "OP(=O)(O)CCC(F)(F)C(F)(F)C(F)(F)C(F)(F)C(F)(F)C(F)(F)C(F)(F)C(F)(F)F", "R": "1H,1H,2H,2H-perfluorodecyl"}, "equation": "R–PO(OH)₂ → RPO₃H* + H*", "notation": "* marks what is on the face, and a negative energy is downhill from the clean face and the gas. The H* is on one of the face's anions. A tilt is from the face's normal, and the thickness runs from the clean face's highest atom to each molecule's highest, both other than H, and is averaged over the cell's molecules. The change of work function is that of the vacuum level over the face, against that under the slab. It leaves out band bending.", "layers": [{"molecules_per_nm²": 3.3, "area_per_molecule_Å²": 30.3, "molecules_in_the_cell": 1, "k_points": "3×3", "energy_of_the_equation_per_molecule_eV": {"rev-vdW-DF2": -3.68, "r²SCAN+rVV10": -4.22, "optB88-vdW": -4.34, "BEEF-vdW": -3.44}, "energy_per_area_in_rev-vdW-DF2_eV_per_nm²": -12.2, "change_of_work_function_eV": {"rev-vdW-DF2": 0.96, "r²SCAN+rVV10": 1.06, "optB88-vdW": 0.98, "BEEF-vdW": 1.04}, "tilt_of_each_tail_degrees": [37], "thickness_Å": 14.6, "gauche_bonds_within_the_cell's_tails": 0, "each_molecule's_bonds_to_the_face_Å": ["O–Ti 1.99, O–Ti 2.02"], "packings_relaxed_with_the_potential": 236, "DFT's_other_packings_above_it_eV_per_molecule": [0.06, 0.12]}, {"molecules_per_nm²": 2.2, "area_per_molecule_Å²": 45.4, "molecules_in_the_cell": 2, "k_points": "2×2", "energy_of_the_equation_per_molecule_eV": {"rev-vdW-DF2": -3.57, "r²SCAN+rVV10": -4.04, "optB88-vdW": -4.13, "BEEF-vdW": -3.29}, "energy_per_area_in_rev-vdW-DF2_eV_per_nm²": -7.9, "change_of_work_function_eV": {"rev-vdW-DF2": -0.02, "r²SCAN+rVV10": 0.04, "optB88-vdW": -0.01, "BEEF-vdW": 0.03}, "tilt_of_each_tail_degrees": [49, 56], "thickness_Å": 11.1, "gauche_bonds_within_the_cell's_tails": 2, "each_molecule's_bonds_to_the_face_Å": ["O–Ti 2.01, O–Ti 2.04, F–Ti 2.40", "O–Ti 2.00, O–Ti 2.01"], "packings_relaxed_with_the_potential": 453, "DFT's_other_packings_above_it_eV_per_molecule": [0.0, 0.04]}, {"molecules_per_nm²": 1.65, "area_per_molecule_Å²": 60.6, "molecules_in_the_cell": 1, "k_points": "3×2", "energy_of_the_equation_per_molecule_eV": {"rev-vdW-DF2": -3.73, "r²SCAN+rVV10": -4.27, "optB88-vdW": -4.32, "BEEF-vdW": -3.42}, "energy_per_area_in_rev-vdW-DF2_eV_per_nm²": -6.2, "change_of_work_function_eV": {"rev-vdW-DF2": -0.6, "r²SCAN+rVV10": -0.56, "optB88-vdW": -0.6, "BEEF-vdW": -0.56}, "tilt_of_each_tail_degrees": [65], "thickness_Å": 8.8, "gauche_bonds_within_the_cell's_tails": 0, "each_molecule's_bonds_to_the_face_Å": ["O–Ti 2.02, O–Ti 2.05"], "packings_relaxed_with_the_potential": 240, "DFT's_other_packings_above_it_eV_per_molecule": [0.06, 0.19]}], "between_the_densities": {"molecules_per_nm²_with_the_lowest_energy_per_molecule": {"rev-vdW-DF2": 1.65, "r²SCAN+rVV10": 1.65, "optB88-vdW": 3.3, "BEEF-vdW": 3.3}, "one_density_is_within_0.05_eV_of_the_lowest_in_every_method": true, "energy_of_each_added_molecule_eV": {"from 1.65 to 2.20 per nm²": {"rev-vdW-DF2": -3.1, "r²SCAN+rVV10": -3.3, "optB88-vdW": -3.6, "BEEF-vdW": -2.9}, "from 2.20 to 3.30 per nm²": {"rev-vdW-DF2": -3.9, "r²SCAN+rVV10": -4.6, "optB88-vdW": -4.7, "BEEF-vdW": -3.7}}, "note": "An added molecule's energy is a small difference between two layers, which magnifies their errors several times."}, "structure_of_one_layer": {"molecules_per_nm²": 3.3, "cell_Å": [[5.502, 0.0, 0.0], [0.0, 5.502, 0.0], [0.0, 0.0, 42.0]], "atoms_Å": ["Ti 2.75 2.67 1.09 held", "Ti 5.50 5.42 1.09 held", "O 1.37 1.44 1.02 held", "O 4.13 4.18 1.00 held", "O 4.11 1.43 1.01 held", "O 1.38 4.19 1.01 held", "Sr 5.50 2.71 2.84 held", "Sr 2.74 5.46 2.84 held", "O 2.76 2.79 2.94 held", "O 5.49 0.02 2.94 held", "Ti 5.52 5.47 4.94", "Ti 2.74 2.69 4.93", "O 4.15 4.12 5.05", "O 1.34 1.42 4.78", "O 1.40 4.17 4.91", "O 4.10 1.37 4.91", "Sr 2.76 5.48 6.82", "Sr 5.53 2.71 6.81", "O 0.16 0.19 6.88", "O 2.56 2.59 6.89", "Ti 2.92 2.75 8.82", "Ti 5.50 5.33 8.83", "O 1.28 1.46 9.39", "O 4.16 4.09 8.39", "O 4.05 1.35 8.73", "O 1.39 4.20 8.72", "O 4.99 5.08 10.77", "P 3.71 4.54 11.42", "O 3.14 3.29 10.73", "O 2.61 5.68 11.57", "C 4.04 4.08 13.12", "C 2.80 3.43 13.75", "C 3.11 2.81 15.09", "F 3.68 3.74 15.93", "F 4.03 1.78 14.94", "C 1.85 2.22 15.78", "F 0.91 3.21 15.82", "F 1.38 1.21 14.97", "C 2.04 1.65 17.23", "F 2.53 2.65 18.02", "F 2.94 0.63 17.17", "C 0.73 1.10 17.90", "F -0.18 2.13 17.96", "F 0.23 0.10 17.12", "C 0.93 0.55 19.36", "F 1.83 -0.48 19.31", "F 1.43 1.55 20.14", "C -0.37 0.01 20.04", "F -0.87 -1.01 19.29", "F -1.29 1.02 20.09", "C -0.17 -0.52 21.50", "F 0.73 -1.54 21.49", "F 0.30 0.49 22.29", "C -1.46 -1.06 22.20", "F -2.38 -0.08 22.34", "F -2.00 -2.09 21.50", "F -1.12 -1.51 23.43", "H 2.19 6.06 10.75", "H 4.37 4.96 13.69", "H 4.88 3.36 13.09", "H 2.41 2.63 13.09", "H 2.01 4.18 13.89", "H 0.68 2.07 9.87"]}, "run_times": ["rev-vdW-DF2 relaxation of a molecule in VASP, with the learned potential PET-MAD-S choosing the steps, 3 runs (37 atoms): 749 to 2,086 s each on 32 vCPUs (AMD EPYC).", "single points of a molecule in VASP, in rev-vdW-DF2, optB88-vdW, BEEF-vdW (37 atoms): 1,159 s on 32 vCPUs (AMD EPYC).", "single points of a molecule in VASP, in r²SCAN+rVV10 (37 atoms): 684 s on 32 vCPUs (AMD EPYC).", "search over packings with the learned potential PET-MAD-S and D3, 20 runs (39 to 89 atoms): 264 to 907 s each on 16 vCPUs (AMD EPYC, Intel Xeon).", "rev-vdW-DF2 relaxation in VASP, with the learned potential PET-MAD-S choosing the steps, 14 runs (52 to 152 atoms): 470 to 6,100 s each on 32 vCPUs (AMD EPYC).", "rev-vdW-DF2 relaxation in VASP, with the learned potential PET-MAD-S choosing the steps, 2 runs (26 atoms): 389 to 739 s each on 16 vCPUs (AMD EPYC).", "single points in VASP, in rev-vdW-DF2, optB88-vdW, BEEF-vdW, 5 runs (52 to 152 atoms): 349 to 7,210 s each on 32 vCPUs (AMD EPYC, Intel Xeon).", "single points in VASP, in r²SCAN+rVV10, 6 runs (26 to 152 atoms): 439 to 3,075 s each on 32 vCPUs (AMD EPYC, Intel Xeon).", "single points in VASP, in rev-vdW-DF2, with spin, 3 runs (63 to 152 atoms): 375 to 2,018 s each on 32 vCPUs (AMD EPYC).", "single points in VASP, in rev-vdW-DF2, optB88-vdW, BEEF-vdW (26 atoms): 370 s on 16 vCPUs (AMD EPYC).", "search over packings with the learned potential PET-MAD-S and D3, 10 runs (104 to 152 atoms): 959 to 2,336 s each on 32 vCPUs (AMD EPYC, Intel Xeon)."]}